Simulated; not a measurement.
{"series": "Diffusion of H along the Σ13 (31-40)[0001] symmetric tilt boundary of metals", "what_changes": "the host", "about": "These values are gathered from the members' own records, and the series may have further members that aren't given here. A pair of members is compared in the methods that have both. The methods disagree on it if two put it in opposite orders, each by more than any stated margin, and it's otherwise too close to tell if one is within that margin. Signs are counted likewise. A percentage is null where the mean size is within the margin. Agreement between methods doesn't show that they're right.", "quantities": [{"quantity": "activation energy in the easiest direction, in eV", "methods_and_checks": [{"for": ["Co (hcp)"], "about": "Each activation energy counts from the lowest state in its own cell, so a boundary that binds the mover can have a higher one than the crystal and still carry more. H, B, C, N and O were made to travel only as interstitials. This sort missed its lab check, of activation energies in metals. Differences between guests in one metal were off by 0.41 eV, or 148% of their measured size. Differences between metals' self-diffusion were off by 0.50 eV, or 54% of their measured size. Most guests' measurements are of the triple product, which includes segregation, and were compared with the route's top over the guest in the perfect crystal. The median of three of our higher-energy boundaries stood for a polycrystal. Each was taken in its easiest direction, though a real polycrystal needs the harder ones too."}, {"for": ["Ru (hcp)"], "about": "r²SCAN forms and saddles in the DFT code, from a learned potential's search, with the other methods as single points on those structures, scaled to their own lattices. They're at 0 K, with one defect in a small periodic cell. Each activation energy counts from the lowest state in its own cell, so a boundary that binds the mover can have a higher one than the crystal and still carry more. H, B, C, N and O were made to travel only as interstitials. This sort missed its lab check, of activation energies in metals. Differences between guests in one metal were off by 0.41 eV, or 148% of their measured size. Differences between metals' self-diffusion were off by 0.50 eV, or 54% of their measured size. Most guests' measurements are of the triple product, which includes segregation, and were compared with the route's top over the guest in the perfect crystal. The median of three of our higher-energy boundaries stood for a polycrystal. Each was taken in its easiest direction, though a real polycrystal needs the harder ones too."}], "members": [{"member": "Co (hcp)"}, {"member": "Ru (hcp)", "r²SCAN": 0.21, "PBEsol": 0.24, "RPBE": 0.2}]}, {"quantity": "segregation energy of the lowest state, in eV (negative where it's bound)", "methods_and_checks": [{"for": ["Co (hcp)"], "about": "Each activation energy counts from the lowest state in its own cell, so a boundary that binds the mover can have a higher one than the crystal and still carry more. H, B, C, N and O were made to travel only as interstitials. This sort missed its lab check, of activation energies in metals. Differences between guests in one metal were off by 0.41 eV, or 148% of their measured size. Differences between metals' self-diffusion were off by 0.50 eV, or 54% of their measured size. Most guests' measurements are of the triple product, which includes segregation, and were compared with the route's top over the guest in the perfect crystal. The median of three of our higher-energy boundaries stood for a polycrystal. Each was taken in its easiest direction, though a real polycrystal needs the harder ones too."}, {"for": ["Ru (hcp)"], "about": "r²SCAN forms and saddles in the DFT code, from a learned potential's search, with the other methods as single points on those structures, scaled to their own lattices. They're at 0 K, with one defect in a small periodic cell. Each activation energy counts from the lowest state in its own cell, so a boundary that binds the mover can have a higher one than the crystal and still carry more. H, B, C, N and O were made to travel only as interstitials. This sort missed its lab check, of activation energies in metals. Differences between guests in one metal were off by 0.41 eV, or 148% of their measured size. Differences between metals' self-diffusion were off by 0.50 eV, or 54% of their measured size. Most guests' measurements are of the triple product, which includes segregation, and were compared with the route's top over the guest in the perfect crystal. The median of three of our higher-energy boundaries stood for a polycrystal. Each was taken in its easiest direction, though a real polycrystal needs the harder ones too."}], "members": [{"member": "Co (hcp)"}, {"member": "Ru (hcp)", "r²SCAN": -0.22, "PBEsol": -0.21, "RPBE": -0.19}]}, {"quantity": "activation energy in the easiest direction less the perfect crystal's, in eV", "methods_and_checks": [{"for": ["Co (hcp)"], "about": "Each activation energy counts from the lowest state in its own cell, so a boundary that binds the mover can have a higher one than the crystal and still carry more. H, B, C, N and O were made to travel only as interstitials. This sort missed its lab check, of activation energies in metals. Differences between guests in one metal were off by 0.41 eV, or 148% of their measured size. Differences between metals' self-diffusion were off by 0.50 eV, or 54% of their measured size. Most guests' measurements are of the triple product, which includes segregation, and were compared with the route's top over the guest in the perfect crystal. The median of three of our higher-energy boundaries stood for a polycrystal. Each was taken in its easiest direction, though a real polycrystal needs the harder ones too."}, {"for": ["Ru (hcp)"], "about": "r²SCAN forms and saddles in the DFT code, from a learned potential's search, with the other methods as single points on those structures, scaled to their own lattices. They're at 0 K, with one defect in a small periodic cell. Each activation energy counts from the lowest state in its own cell, so a boundary that binds the mover can have a higher one than the crystal and still carry more. H, B, C, N and O were made to travel only as interstitials. This sort missed its lab check, of activation energies in metals. Differences between guests in one metal were off by 0.41 eV, or 148% of their measured size. Differences between metals' self-diffusion were off by 0.50 eV, or 54% of their measured size. Most guests' measurements are of the triple product, which includes segregation, and were compared with the route's top over the guest in the perfect crystal. The median of three of our higher-energy boundaries stood for a polycrystal. Each was taken in its easiest direction, though a real polycrystal needs the harder ones too."}], "members": [{"member": "Co (hcp)"}, {"member": "Ru (hcp)", "r²SCAN": -0.31, "PBEsol": -0.35, "RPBE": -0.3}]}, {"quantity": "activation energy of that mover's dilute flux in the easiest direction less the perfect crystal's, in eV (with the segregation energy counted)", "methods_and_checks": [{"for": ["Co (hcp)"], "about": "Each activation energy counts from the lowest state in its own cell, so a boundary that binds the mover can have a higher one than the crystal and still carry more. H, B, C, N and O were made to travel only as interstitials. This sort missed its lab check, of activation energies in metals. Differences between guests in one metal were off by 0.41 eV, or 148% of their measured size. Differences between metals' self-diffusion were off by 0.50 eV, or 54% of their measured size. Most guests' measurements are of the triple product, which includes segregation, and were compared with the route's top over the guest in the perfect crystal. The median of three of our higher-energy boundaries stood for a polycrystal. Each was taken in its easiest direction, though a real polycrystal needs the harder ones too."}, {"for": ["Ru (hcp)"], "about": "r²SCAN forms and saddles in the DFT code, from a learned potential's search, with the other methods as single points on those structures, scaled to their own lattices. They're at 0 K, with one defect in a small periodic cell. Each activation energy counts from the lowest state in its own cell, so a boundary that binds the mover can have a higher one than the crystal and still carry more. H, B, C, N and O were made to travel only as interstitials. This sort missed its lab check, of activation energies in metals. Differences between guests in one metal were off by 0.41 eV, or 148% of their measured size. Differences between metals' self-diffusion were off by 0.50 eV, or 54% of their measured size. Most guests' measurements are of the triple product, which includes segregation, and were compared with the route's top over the guest in the perfect crystal. The median of three of our higher-energy boundaries stood for a polycrystal. Each was taken in its easiest direction, though a real polycrystal needs the harder ones too."}], "members": [{"member": "Co (hcp)"}, {"member": "Ru (hcp)", "r²SCAN": -0.53, "PBEsol": -0.56, "RPBE": -0.49}]}]}